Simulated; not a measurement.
{"reaction": "SiF4 + PH3 → PH2SiF3 + HF", "what": "Protolysis in the gas: the PH2 of PH3 takes the place of F on Si, and that leaves with its H.", "about": "One reaction of two uncharged molecules in the gas. The first is a precursor for atomic layer or chemical vapour deposition, a fragment of one or the product of its earlier exchanges, and the other a co-reactant, etchant, by-product or radical that it may meet. Such reactions run where doses overlap, and are only analogues of those on a surface. The reaction was listed by rule, so the same pair may react faster in another way, and its molecules may never have been made. Each is taken as a monomer, though some, such as BH3 and many of Al's, dimerise. Formulas show which atoms are joined, and no multiple bonds.", "method": {"program": "PySCF 2.15.1, in Gaussian basis sets with density fitting. Elements beyond Kr have scalar-relativistic core potentials, and lighter ones no relativity.", "search": "The learned potential OrbMol-v2 searched each molecule's shapes, conformers and spins. It sought the path from random guesses with the bonds half made, and by drawing the free molecules together, and followed each saddle down on both sides. Isomers of one complex are taken to interconvert freely.", "structures": "The lowest few forms of each molecule and the lowest path's saddles were relaxed in ωB97X-D3(BJ), in def2-TZVP with def2-SVP on C and H. So were that path's intermediates, and the reactants' complex and the deepest one where the potential binds them by over 34 kJ/mol, in one whole spin. That functional also gave the harmonic vibrations (by finite differences), the dipoles, the Mayer bond orders and the Hirshfeld charges, whose free atoms are spherical, spin-restricted Hartree–Fock ones.", "energies": "Single points on those structures in def2-TZVPD, with no counterpoise correction. ωB97M-V is the main method, and each molecule has the spin that is lowest in it. Open shells are unrestricted, and so is a singlet saddle, pair's complex or molecule with a partly filled d shell, where ωB97X-D3(BJ) finds that lower. Those states were tested for stability only in that functional, from which the others start. The d⁰ molecules of Cr, Ru and Os were tested too, unless a doubt says otherwise, but are taken as open shells only where all four functionals prefer that by 8 kJ/mol or more, since exact exchange favours it. Other singlet molecules are restricted and untested. r²SCAN has no exact exchange, and usually puts barriers too low. Spin–orbit coupling is left out, but for the levels of free O, OH and halogen atoms, which are from separate first-order PBE0 runs in our DFT code.", "CCSD(T)": "On restricted Hartree–Fock orbitals with a frozen core, in def2-TZVPP, plus MP2's change on going to def2-QZVPP. It isn't extrapolated to a complete basis. Transition metals' outer s and p shells, and the d shells of Ga to Br and In to I, are correlated in these valence bases with no counterpoise correction, which overbinds their saddles and complexes (by up to 26 kJ/mol, or 39%, in a few tests in MP2).", "thermal_terms": "Ideal gases at 1 bar, of rigid rotors with unscaled harmonic vibrations, each in one conformer. The entropy of modes under about 100 cm⁻¹ is damped by Grimme's formula. All the methods share these terms.", "rates": "Transition-state theory from the free reactants over each saddle, with Eckart's tunnelling. That is in series with their meeting, as hard spheres 5 Å across, and with the products' parting, by detailed balance with such a meeting (or for a single product, with its falling apart at kT/h). They're forward rates, in the limit of high pressure, with any complex in a steady state. An error of 10 kJ/mol changes one eightfold at 300 °C. The shared entropies' error can be tenfold too, and isn't in the spread."}, "known_errors": ["Against measurements on small molecules, ωB97M-V missed three of our five marks. Its reaction enthalpies are off by 7 kJ/mol on average (8%) in 27 cases with no transition metal, which passed, and by 20 (24%) in 14 with one, which missed. Its 16 rates of abstraction are off threefold on average, which passed. Its 12 other rates are off twentyfold, and their changes between like cases by 106%, which missed. The worst are its only two of transition metals: Ti(NMe2)4 with NH3 is ten million times too slow, for no known reason, and Fe(CO)4 with H2, which changes spin, 20,000 times too fast. Its 20 activation energies are off by 7 kJ/mol (42%), which missed. In that order CCSD(T), which lacks that Ti case, is off by 6%, 16%, elevenfold, eightfold and 21%. Four more cases have no calculated rate. Nearly all the rates are of silanes and germanes, and none is of Mo, W, Ru, Rh or Ir, nor of an exchange between centres, a silylation, an addition to an oxo or a transfer of O.", "In 47 random cases with a rate, most of them small, a separate search from other random starts gave one over ten times higher in 1 (2%), by 300,000 times, and over ten times lower in 2.", "DFT refines only the potential's lowest saddle for a stage, unless that fails. "], "molecules": {"SiF4": {"spin": "singlet", "reacting_bonds": ["Si–F 1.57 Å, order 1.20"], "charges_e": ["Si +0.69"], "dipole_D": 0.0, "symmetry_number": 12}, "PH3": {"spin": "singlet", "reacting_bonds": ["H–P 1.42 Å, order 0.98"], "dipole_D": 0.72, "symmetry_number": 3}, "PH2SiF3": {"spin": "singlet", "reacting_bonds": ["Si–P 2.21 Å, order 1.12"], "charges_e": ["Si +0.52"], "dipole_D": 1.86, "symmetry_number": 1}, "HF": {"spin": "singlet", "reacting_bonds": ["H–F 0.93 Å, order 0.97"], "dipole_D": 1.9, "symmetry_number": 1}}, "reaction_enthalpy_at_298_K_kJ_mol": {"ωB97M-V": 129.3, "PW6B95-D3(BJ)": 126.7, "PBE0-D3(BJ)": 115.9, "r²SCAN-D4": 130.7, "CCSD(T)": 135.1, "range": "19.2 kJ/mol, 15% of their mean size", "signs": "agree"}, "of_which_zero_point_kJ_mol": 0.3, "reaction_entropy_at_298_K_J_mol_K": 17.7, "ωB97M-V_reaction_free_energy_at_1_bar_kJ_mol": {"100 °C": 122.7, "200 °C": 120.7, "300 °C": 118.4, "400 °C": 116.0}, "paths": [{"whole_spin": "singlet", "tries": 192, "path": "The lowest found. A lower one may exist.", "stages": [{"saddle_between": "the reactants' complex and the products' complex, by descents in DFT", "imaginary_mode_cm-1": "1210i", "enthalpy_over_the_free_reactants_at_298_K_kJ_mol": {"ωB97M-V": 236.0, "PW6B95-D3(BJ)": 228.6, "PBE0-D3(BJ)": 214.1, "r²SCAN-D4": 215.0, "CCSD(T)": 254.4, "range": "40.3 kJ/mol, 18% of their mean size", "signs": "agree"}, "of_which_zero_point_kJ_mol": -1.0, "entropy_at_298_K_J_mol_K": -133.7, "parting": ["Si–F 1.96 Å, order 0.56", "H–P 1.59 Å, order 0.62"], "forming": ["Si–P 2.29 Å, order 0.88", "H–F 1.26 Å, order 0.33"], "charge_on_the_first_reactants_atoms_e": -0.33, "structure_Å": "F 0.00 0.00 0.00; Si -1.09 0.36 1.09; F -1.43 1.97 0.03; F -1.09 -1.03 1.92; F -0.70 1.34 2.27; P -3.28 0.32 0.44; H -4.17 0.30 1.53; H -2.63 1.65 -0.16; H -3.61 -0.82 -0.31"}]}], "rates": {"°C": [100, 200, 300, 400], "log10_rate_constant_cm3_per_molecule_and_s": {"ωB97M-V": [-46.0, -39.0, -34.4, -31.1], "PW6B95-D3(BJ)": [-44.9, -38.2, -33.7, -30.5], "PBE0-D3(BJ)": [-42.9, -36.6, -32.4, -29.4], "r²SCAN-D4": [-43.0, -36.7, -32.5, -29.5], "CCSD(T)": [-48.5, -41.0, -36.1, -32.5], "range": [5.6, 4.4, 3.7, 3.1]}, "ωB97M-V_log10_chance_per_collision": [-36.6, -29.7, -25.1, -21.8], "ωB97M-V_limited_at_300_°C_by": "a saddle", "ωB97M-V_tunnelling_factor_at_the_highest_saddle": [3.0, 1.9, 1.5, 1.3]}, "run_times": ["search over shapes, conformers and spins, with the learned potential OrbMol-v2, 4 runs (2 to 7 atoms): 12 to 20 s each on 4 vCPUs (AMD EPYC, Intel Xeon).", "ωB97X-D3(BJ) relaxations and vibrations, and single points in four functionals, in PySCF, 2 runs (5 to 7 atoms): 58 to 78 s each on 8 vCPUs (AMD EPYC).", "ωB97X-D3(BJ) relaxations and vibrations, and single points in four functionals, in PySCF, 2 runs (2 to 4 atoms): 10 to 21 s each on 4 vCPUs (AMD EPYC).", "search for a reaction's path, with the learned potential OrbMol-v2, 2 runs (9 atoms): 216 to 277 s each on 16 vCPUs (AMD EPYC).", "ωB97X-D3(BJ) saddle search and vibrations, and single points in four functionals, in PySCF (9 atoms): 746 s on 8 vCPUs (AMD EPYC).", "CCSD(T) in a triple-zeta basis, and MP2 in that and a quadruple-zeta one, in PySCF, 3 runs (5 to 9 atoms): 86 to 537 s each on 8 vCPUs (AMD EPYC).", "CCSD(T) in a triple-zeta basis, and MP2 in that and a quadruple-zeta one, in PySCF, 2 runs (2 to 4 atoms): 4 to 7 s each on 4 vCPUs (AMD EPYC)."]}